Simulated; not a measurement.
{"formula": "Tc2O3F3", "space_group": "R-3", "property": "orbital make-up of the electronic states", "method": {"name": "r²SCAN, with Löwdin's projections of the states", "program": "our DFT code", "known_error": "In our tests on 61 crystals, our DFT code and VASP agreed within 0.05 eV on a centre and 1 point on a share nine times in ten, but another choice of orbitals often changes a share by 10 to 60% of itself, and typically moves a centre by 0.1 eV, or by 0.3 for an early metal's d and 0.7 for a metal's p."}, "notes": ["Our DFT code projects the states on free atoms' orbitals, made orthogonal by Löwdin's method, and our own script averages over energy, so counts and shares are approximate.", "A shell's centre is the mean energy of the middle 80% of its filled states, over all its element's atoms, and its marks are the means around their 10% and 90% points. Its count includes its share of the bonds, so a formally empty shell has one too.", "What a shell has below the lowest energy that is counted, as in the 2s bands of N, O and F, is left out, so its count can be short.", "Energies are from the Fermi level, and states are counted down to −12 eV. A shell may have gaps between its marks, so its centre is a mean and needn't be a level. Weight in a distant band can pull a mark far out, and the centre too.", "Densities of states are of both spins, and are converged to about 5%, except beside narrow peaks and in dips. Those at the Fermi level are averaged over about 0.1 eV, so beside a steep edge they take in its tail.", "The rest of the states lies in shells that aren't named, such as most elements' outer s, or in no orbital, as between the atoms. Most metals' empty p shells aren't projected on, so their neighbours' counts and shares take in part of that weight.", "The remaining notes are on the crystal's structure and ground state.", "Without a U, r²SCAN can turn an insulating oxide or halide with moments into a metal.", "r²SCAN can give a metal moments that are too large, or that the real one lacks, and can choose the wrong order."], "structure": {"cell": {"a": 10.752, "c": 13.067}, "sites": [["Tc", "6c", 0, 0, 0.2347], ["Tc", "18f", 0.0012, 0.4961, 0.2371], ["O", "18f", 0.0206, 0.7594, 0.4796], ["O", "18f", 0.0509, 0.8864, 0.1692], ["F", "18f", 0.0273, 0.7696, 0.9748], ["F", "18f", 0.043, 0.88, 0.6635]], "relaxed_in": "r²SCAN", "starting_structure": "a guess, made by putting other elements into another crystal's structure, and relaxing or resizing it with learned potentials"}, "values": {"filled_shells": {"Tc 4d": {"electrons_per_atom": 4.7, "centre_eV": -4.3, "lower_mark_eV": -8.2, "upper_mark_eV": -0.4}, "O 2p": {"electrons_per_atom": 4.7, "centre_eV": -5.13, "lower_mark_eV": -7.7, "upper_mark_eV": -2.4}, "F 2p": {"electrons_per_atom": 5.6, "centre_eV": -5.6, "lower_mark_eV": -7.8, "upper_mark_eV": -4.1}}, "states_at_the_fermi_level_per_eV_per_atom": 0.35, "mean_states_per_eV_per_atom_in_ranges_from_the_fermi_level": {"−1.5 to 0 eV": 0.4, "−0.3 to 0 eV": 0.53, "0 to 0.3 eV": 0.3, "0 to 1.5 eV": 0.25}, "shares_at_the_fermi_level_percent": {"Tc 4d": 62, "O 2p": 30, "F 2p": 6, "the rest": 2}, "states_at_the_fermi_level_per_eV_per_atom_of_its_element": {"Tc 4d": 0.87, "O 2p": 0.28, "F 2p": 0.058}}, "ground_state": {"method": "r²SCAN", "program": "our DFT code", "energy_above_hull_meV_per_atom": 0, "magnetic_order": "antiferromagnetic"}, "notes_on_the_results": {"notes": ["Within 1.5 eV of the Fermi level the density of states, per eV and atom and averaged over about 0.1 eV, is highest (0.81) at the upper end of that range. Unaveraged, it is under 0.002, as in a gap or a very light band, from about +0.43 to +0.98 eV.", "The remaining notes are on the crystal's structure and ground state.", "The ground state's Fermi level lies about 0.4 eV below a gap of about 0.5 eV, with 4 holes between them for every 32 atoms."]}, "run_times": {"this_property": ["Our DFT code, r²SCAN single point with density of states (32 atoms, 5×5×5 k-mesh, 9×9×9 k-mesh for the density of states, spin-polarised): 14 min on 16 vCPUs (Intel Xeon)."]}}